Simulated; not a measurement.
{"property": "binding of a point defect to a dislocation", "host": "W", "host_structure": "bcc", "dislocation": "1/2⟨111⟩ screw dislocation", "burgers_vector": "1/2⟨111⟩, 2.73 Å long", "line": "⟨111⟩", "defect": "Mg in place of W", "series": ["Substitutes for W, and its vacancy, at the 1/2⟨111⟩ screw dislocation in W, by defect", "Mg in place of W at the dislocations of W, by dislocation", "Substitutional Mg at the 1/2⟨111⟩ screw dislocation in bcc elements, by host"], "definition": "The defect's energy in the perfect crystal less that at its best place found at the core, each over the same cell without it, so that a positive value means attraction. The defect is defined by the atoms added and removed, and may take any shape.", "cell": "A periodic cell of 693 atoms, 8.2 Å long along the line, has two straight dislocations of opposite sign. Each lies 24 Å from the nearest other, and the cell was strained to cancel its mean normal stresses across the line, which leaves shear stresses of up to 0.2 GPa. One dislocation takes the defect.", "method": "Plane-wave PAW DFT in our DFT code, at 0 K, with no vibrations or spin–orbit coupling. Every run has a cutoff of 330 eV (the middle of its fade, and below the program's default for many elements), with our DFT code's larger frozen core for W, and Gaussian smearing of 0.25 eV. PBEsol relaxed the structures, at its own lattice. The values in r²SCAN and RPBE are single points on those, scaled to each one's own volume. Each supercell's energy follows our DFT code's search for lower electronic states, magnetic ones included. The reference is a perfect supercell of 216 atoms with the same length along the line. Forces are under 0.02 eV/Å, with the atoms over 11 Å across the line from the defect held, on a 1×1×2 k-mesh that is shifted by a quarter step. Half-shifted meshes of 2×2×8 and 3×3×8 in the two cells, run from the same moments with no new search, change PBEsol's binding by +0.00 eV, which is added to each method's value. They also decide between places within 0.08 eV.", "search": "At the core the learned potential PET-MAD made 22 relaxations, from unlike sites and from random leaps. DFT relaxed 4 structures: the lowest of those and some sites picked for their strain or bonding. The perfect crystal was searched likewise, with 1 in DFT.", "known_errors": "This kind of calculation narrowly missed its check against measurements. r²SCAN gave 9 of 13 bindings within a factor of 1.5 (median error 18%), while H in Al, N in Fe, O in Ta and Ag in Al were 36 to 70% too weak. Differences between like cases had 13 of 16 signs right, but a median error of 53%, where 50% was allowed. That covers only the hosts Al, Fe, Ni, Cu, Ag, Ta and W. In a test with embedded-atom potentials, this cell bound a vacancy 0% more strongly in W and 6% more strongly in Fe than a cell over twice as wide. In 5 DFT repeats, a line at least half as long again changed the binding by 0.015 eV (3%) on average. In 11 random cases, a search twice as wide and from another seed changed none by over 0.03 eV (3%). On nine bindings in Al, Cu, Mo and W, eight of them in smaller cells, r²SCAN in VASP differed by 0.012 eV (2%) on average, and by at most 0.035 eV (9%). On 27 in Al, Nb and Ta it differed by 0.029 eV (4%) on average, and most for Fe, whose moments differed too: by 0.12 eV (14%) in Ta, and by 0.23 eV in Nb, where our DFT code found no binding. In 58 tests of r²SCAN, PBEsol and RPBE on small cells, these settings gave forces within 0.5% of those at 600 eV with the default cores.", "binding_energy_eV": {"PBEsol": 0.43, "r²SCAN": 0.5, "RPBE": 0.43}, "agreement": "All find attraction. They span 0.07 eV, or 15% of their mean size.", "by_place": {"about": "PBEsol's binding at each unlike place that it relaxed, on the relaxations' mesh, plus the finer meshes' change of the best place's binding. So the other rows can be 0.1 eV off.", "columns": ["x from the core's middle (Å)", "y", "the clean site's volume (% over the crystal's)", "nearest atoms", "binding (eV)"], "rows": [[0.0, 1.5, 3.4, "12 W at 2.69–3.22 Å", 0.43], [2.6, 1.5, 1.4, "12 W at 2.70–3.17 Å", 0.32], [-14.2, -9.7, 0.1, "14 W at 2.77–3.15 Å", 0.05], [-12.9, -12.0, 0.1, "14 W at 2.77–3.14 Å", 0.05, "between the dislocations"]]}, "structures_in_PBEsol": {"about": "Of the main states. Atoms are given in Å from the guest, with z along the line, and at the core y normal to {110}. The crystal's nearest neighbours are 2.73 Å apart. A Löwdin charge depends on its basis, and suits only a comparison of the two places.", "clean_core": {"atoms_unlike_the_crystal's_by_common_neighbour_analysis_in_2.73_ang_of_line": {"other": 3}}, "at_the_core": {"ang_from_the_core's_middle": 1.5, "clean_site's_Voronoi_volume_percent_over_the_crystal's": 3.4, "nearest_atoms": "12 W at 2.69–3.22 Å", "ang_off_its_site": 0.02, "host_atoms_that_moved_over_0.3_bonds": 0, "Lowdin_charge_e": 1.18, "moment_added_to_the_cell_muB": 0.0, "atoms": ["Mg 0.00 0.00 0.00", "W 2.66 -0.02 0.41", "W -2.66 -0.02 -0.41", "W 1.32 -2.29 0.91", "W -1.32 -2.29 -0.90", "W 0.04 0.00 -2.80", "W -0.05 0.00 2.80", "W 1.33 2.22 -1.09", "W -1.33 2.22 1.10", "W -1.28 2.19 -1.63", "W 1.28 2.19 1.64", "W 1.31 -2.29 -1.83", "W -1.32 -2.29 1.84", "W 2.65 -0.02 -2.31", "W -2.65 -0.02 2.32", "W -2.62 -0.03 -3.14", "W 2.62 -0.03 3.15"]}, "in_the_perfect_crystal": {"nearest_atoms": "14 W at 2.77–3.13 Å", "ang_off_its_site": 0.0, "host_atoms_that_moved_over_0.3_bonds": 0, "Lowdin_charge_e": 1.2, "moment_added_to_the_cell_muB": 0.0, "atoms": ["Mg 0.00 0.00 0.00", "W -2.61 0.00 -0.92", "W 0.00 0.00 -2.77", "W 2.61 0.00 0.92", "W -1.31 -2.26 0.93", "W 0.00 0.00 2.77", "W 1.31 2.26 -0.93", "W 1.31 -2.26 -0.92", "W -1.30 2.26 0.92", "W -1.28 2.21 -1.81", "W 1.28 -2.21 1.81", "W -1.28 -2.21 -1.81", "W 1.28 2.21 1.81", "W 2.55 0.00 -1.81", "W -2.55 0.00 1.81"]}}, "run_times": ["PBEsol relaxation of the host alone in the dipole's cell, with a search for lower electronic states, in our DFT code (693 atoms): 180 s on one H200.", "a search of a defect's sites and shapes, with the learned potential PET-MAD, 2 runs (216 to 693 atoms): 44 to 107 s each on 16 vCPUs (AMD EPYC, Intel Xeon).", "PBEsol relaxation of the defect in the dipole's cell, with a search for lower electronic states, in our DFT code, 3 runs (693 atoms): 173 to 191 s each on one H200.", "PBEsol relaxation of the defect in the dipole's cell, with a search for lower electronic states, in our DFT code (693 atoms): 185 s on one H100.", "PBEsol single point of the host alone in the dipole's cell, on a finer mesh, in our DFT code (693 atoms): 131 s on one H100.", "PBEsol single point of the defect in the dipole's cell, on a finer mesh, in our DFT code (693 atoms): 127 s on one H100.", "r²SCAN single point of the defect in the dipole's cell, with a search for lower electronic states, in our DFT code (693 atoms): 253 s on one H200.", "r²SCAN single point of the host alone in the dipole's cell, with a search for lower electronic states, in our DFT code (693 atoms): 254 s on one H200.", "RPBE single point of the defect in the dipole's cell, with a search for lower electronic states, in our DFT code (693 atoms): 163 s on one H200.", "RPBE single point of the host alone in the dipole's cell, with a search for lower electronic states, in our DFT code (693 atoms): 140 s on one H200.", "PBEsol relaxation of the host alone in the perfect supercell, with a search for lower electronic states, in our DFT code (216 atoms): 1,036 s on 8 vCPUs (AMD EPYC).", "PBEsol relaxation of the defect in the perfect supercell, with a search for lower electronic states, in our DFT code (216 atoms): 1,104 s on 8 vCPUs (Intel Xeon).", "PBEsol single point of the host alone in the perfect supercell, on a finer mesh, in our DFT code (216 atoms): 25 s on one H200.", "PBEsol single point of the defect in the perfect supercell, on a finer mesh, in our DFT code (216 atoms): 27 s on one H200.", "r²SCAN single point of the defect in the perfect supercell, with a search for lower electronic states, in our DFT code (216 atoms): 2,081 s on 8 vCPUs (AMD EPYC).", "r²SCAN single point of the host alone in the perfect supercell, with a search for lower electronic states, in our DFT code (216 atoms): 1,299 s on 8 vCPUs (AMD EPYC).", "RPBE single point of the defect in the perfect supercell, with a search for lower electronic states, in our DFT code (216 atoms): 1,215 s on 8 vCPUs (Intel Xeon).", "RPBE single point of the host alone in the perfect supercell, with a search for lower electronic states, in our DFT code (216 atoms): 767 s on 8 vCPUs (AMD EPYC)."]}